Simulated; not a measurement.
{"series": "Wet etching by H₃O⁺ (hydrolysis), with no further water molecules: Si–CH₃, with OH or F on the centre", "what_changes": "the number of F groups on the centre", "about": "These values are gathered from the members' own records, and the series may have further members that aren't given here. A pair of members is compared in the methods that have both. The methods disagree on it if two put it in opposite orders, each by more than any stated margin, and it's otherwise too close to tell if one is within that margin. Signs are counted likewise. A percentage is null where the mean size is within the margin. Agreement between methods doesn't show that they're right.", "quantities": [{"quantity": "the free-energy barrier at 25 °C, in kJ/mol, as the largest rise from the separate reactants, their complex or an intermediate", "methods_and_checks": ["Each cluster is a free molecule, whose name gives the bond that breaks after a dash, or as atoms 1 and 2 of its SMILES, and one step's rate isn't a film's etch rate. The functionals' values are def2-TZVPD single points by PySCF 2.15.1, in SMD water unless another continuum is named, on B3LYP-D4's structures, which a learned potential proposed, and with B3LYP-D4's vibrations. Any CCSD(T) is Psi4 1.11's DLPNO, with MP2's correction to the basis limit and ωB97M-V's solvation. The separate reactants are the cluster alone, and the etchant with its waters, each at 1 mol/L but for water, which is pure. Every method's barrier is along the path whose top is the lowest found by ωB97M-V, though it may start from a minimum beside that path, and every method's highest free energy is on that same path, which needn't be the lowest by the other methods. These calculations missed their check against measurements. ωB97M-V's barriers are 13 kJ/mol (17%) off on average for molecules in water, and order 49 of 53 clearly different pairs rightly, but its differences are about as far off as the measured ones are large. Against films' etch rates it's 27 kJ/mol (30%) off for Si, Ge and their compounds, and 44 (54%) too low for metals' oxides. It orders only 24 of 35 clear pairs of films rightly, and wrongly makes nitride faster than silica in dilute HF, and Ge slower than Si in H₂O₂.", "The continuum alone hydrates a small ion too weakly, so with few waters the separate reactants lie too high, by tens of kJ/mol where there are none, and the levels above them are too low. The barrier can still be much higher, with so little water to carry a proton or hydrate the group that leaves.", "Water's own path also runs in such a bath, so a barrier above water's doesn't mean that this etchant slows the step."], "members": [{"member": "Si(OH)₃–CH₃", "note": "Direct. Its record lists a doubt.", "ωB97M-V": 128.9, "PBE0-D3(BJ)": 127.0, "r²SCAN-D4": 118.5, "LC-ωPBE-D3(BJ)": 129.2, "CCSD(T)": 134.1, "ωB97M-V in C-PCM": 127.5}, {"member": "SiF₃–CH₃", "note": "Direct.", "ωB97M-V": 188.6, "PBE0-D3(BJ)": 183.7, "r²SCAN-D4": 175.7, "LC-ωPBE-D3(BJ)": 187.5, "CCSD(T)": 199.8, "ωB97M-V in C-PCM": 178.9}], "agreement": {"margin": 4.0, "all methods": {"on_each_member's_sign": {"agree": 2, "disagree": 0}, "on_each_pair's_order": {"agree": 1, "disagree": 0}}, "PBE0-D3(BJ) against ωB97M-V": {"on_each_member's_sign": {"agree": 2, "disagree": 0}, "on_each_pair's_order": {"agree": 1, "disagree": 0}, "mean_difference": -3.4, "mean_absolute_difference_as_percent_of_the_mean_size": 2.1, "mean_absolute_difference_in_changes_between_members_as_percent_of_their_mean_size": 5.0}, "r²SCAN-D4 against ωB97M-V": {"on_each_member's_sign": {"agree": 2, "disagree": 0}, "on_each_pair's_order": {"agree": 1, "disagree": 0}, "mean_difference": -11.7, "mean_absolute_difference_as_percent_of_the_mean_size": 7.3, "mean_absolute_difference_in_changes_between_members_as_percent_of_their_mean_size": 4.2}, "LC-ωPBE-D3(BJ) against ωB97M-V": {"on_each_member's_sign": {"agree": 2, "disagree": 0}, "on_each_pair's_order": {"agree": 1, "disagree": 0}, "mean_difference": -0.4, "mean_absolute_difference_as_percent_of_the_mean_size": 0.4, "mean_absolute_difference_in_changes_between_members_as_percent_of_their_mean_size": 2.3}, "CCSD(T) against ωB97M-V": {"on_each_member's_sign": {"agree": 2, "disagree": 0}, "on_each_pair's_order": {"agree": 1, "disagree": 0}, "mean_difference": 8.2, "mean_absolute_difference_as_percent_of_the_mean_size": 5.2, "mean_absolute_difference_in_changes_between_members_as_percent_of_their_mean_size": 10.1}, "ωB97M-V in C-PCM against ωB97M-V": {"on_each_member's_sign": {"agree": 2, "disagree": 0}, "on_each_pair's_order": {"agree": 1, "disagree": 0}, "mean_difference": -5.55, "mean_absolute_difference_as_percent_of_the_mean_size": 3.5, "mean_absolute_difference_in_changes_between_members_as_percent_of_their_mean_size": 13.9}}}, {"quantity": "the path's highest free energy above the separate reactants at 25 °C, in kJ/mol", "methods_and_checks": ["Each cluster is a free molecule, whose name gives the bond that breaks after a dash, or as atoms 1 and 2 of its SMILES, and one step's rate isn't a film's etch rate. The functionals' values are def2-TZVPD single points by PySCF 2.15.1, in SMD water unless another continuum is named, on B3LYP-D4's structures, which a learned potential proposed, and with B3LYP-D4's vibrations. Any CCSD(T) is Psi4 1.11's DLPNO, with MP2's correction to the basis limit and ωB97M-V's solvation. The separate reactants are the cluster alone, and the etchant with its waters, each at 1 mol/L but for water, which is pure. Every method's barrier is along the path whose top is the lowest found by ωB97M-V, though it may start from a minimum beside that path, and every method's highest free energy is on that same path, which needn't be the lowest by the other methods. These calculations missed their check against measurements. ωB97M-V's barriers are 13 kJ/mol (17%) off on average for molecules in water, and order 49 of 53 clearly different pairs rightly, but its differences are about as far off as the measured ones are large. Against films' etch rates it's 27 kJ/mol (30%) off for Si, Ge and their compounds, and 44 (54%) too low for metals' oxides. It orders only 24 of 35 clear pairs of films rightly, and wrongly makes nitride faster than silica in dilute HF, and Ge slower than Si in H₂O₂.", "The continuum alone hydrates a small ion too weakly, so with few waters the separate reactants lie too high, by tens of kJ/mol where there are none, and the levels above them are too low. The barrier can still be much higher, with so little water to carry a proton or hydrate the group that leaves.", "Water's own path also runs in such a bath, so a barrier above water's doesn't mean that this etchant slows the step."], "members": [{"member": "Si(OH)₃–CH₃", "ωB97M-V": 123.2, "PBE0-D3(BJ)": 113.8, "r²SCAN-D4": 106.5, "LC-ωPBE-D3(BJ)": 120.4, "CCSD(T)": 132.0, "ωB97M-V in C-PCM": 108.6}, {"member": "SiF₃–CH₃", "ωB97M-V": 188.6, "PBE0-D3(BJ)": 183.7, "r²SCAN-D4": 175.7, "LC-ωPBE-D3(BJ)": 187.5, "CCSD(T)": 199.8, "ωB97M-V in C-PCM": 178.9}], "agreement": {"margin": 4.0, "all methods": {"on_each_member's_sign": {"agree": 2, "disagree": 0}, "on_each_pair's_order": {"agree": 1, "disagree": 0}}, "PBE0-D3(BJ) against ωB97M-V": {"on_each_member's_sign": {"agree": 2, "disagree": 0}, "on_each_pair's_order": {"agree": 1, "disagree": 0}, "mean_difference": -7.15, "mean_absolute_difference_as_percent_of_the_mean_size": 4.6, "mean_absolute_difference_in_changes_between_members_as_percent_of_their_mean_size": 6.9}, "r²SCAN-D4 against ωB97M-V": {"on_each_member's_sign": {"agree": 2, "disagree": 0}, "on_each_pair's_order": {"agree": 1, "disagree": 0}, "mean_difference": -14.8, "mean_absolute_difference_as_percent_of_the_mean_size": 9.5, "mean_absolute_difference_in_changes_between_members_as_percent_of_their_mean_size": 5.8}, "LC-ωPBE-D3(BJ) against ωB97M-V": {"on_each_member's_sign": {"agree": 2, "disagree": 0}, "on_each_pair's_order": {"agree": 1, "disagree": 0}, "mean_difference": -1.95, "mean_absolute_difference_as_percent_of_the_mean_size": 1.3, "mean_absolute_difference_in_changes_between_members_as_percent_of_their_mean_size": 2.6}, "CCSD(T) against ωB97M-V": {"on_each_member's_sign": {"agree": 2, "disagree": 0}, "on_each_pair's_order": {"agree": 1, "disagree": 0}, "mean_difference": 10.0, "mean_absolute_difference_as_percent_of_the_mean_size": 6.4, "mean_absolute_difference_in_changes_between_members_as_percent_of_their_mean_size": 3.7}, "ωB97M-V in C-PCM against ωB97M-V": {"on_each_member's_sign": {"agree": 2, "disagree": 0}, "on_each_pair's_order": {"agree": 1, "disagree": 0}, "mean_difference": -12.1, "mean_absolute_difference_as_percent_of_the_mean_size": 7.8, "mean_absolute_difference_in_changes_between_members_as_percent_of_their_mean_size": 7.5}}}]}